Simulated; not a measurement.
{"formula": "CaLaF5", "space_group": "C2/c", "property": "Bader charges", "method": {"name": "r²SCAN, with Bader's analysis of the density", "program": "our DFT code", "known_error": "In our tests on over 100 crystals, our DFT code's and VASP's mean charges of an element differed by 0.01 e in the median, and by about 0.3 e at most, in perchlorates, where our DFT code's match a calculation with all the electrons."}, "notes": ["A Bader charge is not an oxidation state: in a salt it's usually smaller, and in an alloy it also counts how the atoms share the space.", "Our own script averages the atoms' charges, and gives any maximum of the density on a bond between two like atoms of a non-metal or metalloid to those atoms.", "The remaining notes are on the crystal's structure and ground state.", "The gap of a halide in r²SCAN is typically 25 to 35% too narrow, by our tests."], "values": {"mean_charges_e": {"Ca": 1.74, "La": 2.35, "F": -0.82}, "mean_basin_volumes_Å3": {"Ca": 12.6, "La": 17.1, "F": 13.8}}, "structure": {"cell": {"a": 4.362, "b": 15.895, "c": 5.716, "beta": 93.58}, "sites": [["Ca", "4e", 0, 0.1854, 0.25], ["La", "4e", 0, 0.4209, 0.25], ["F", "4e", 0, 0.8647, 0.25], ["F", "8f", -0.0005, 0.3005, -0.0089], ["F", "8f", 0.2482, 0.4507, 0.624]], "relaxed_in": "r²SCAN", "starting_structure": "a guess, made by putting other elements into a structure that a learned potential had relaxed, and scaling its cell"}, "ground_state": {"method": "r²SCAN", "program": "our DFT code", "energy_above_hull_meV_per_atom": 142, "magnetic_order": "none"}, "run_times": {"this_property": ["Our DFT code, r²SCAN single point with Bader charges (14 atoms, 216 k-points): 8 s on 16 vCPUs (AMD EPYC)."]}}